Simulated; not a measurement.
{"formula": "YSbF8", "space_group": "P2_1/m", "property": "phonon spectrum", "method": {"name": "harmonic phonons by finite displacements in r²SCAN", "program": "The DFT code for the forces and phonopy 4.13 for the interpolation, with our own scripts for the force constants and sums", "known_error": "In our tests of r²SCAN on insulators without moments, the highest optical frequency at Γ, without any longitudinal shift, was typically 1.3% from the measured one (91 crystals) and the entropy at 298 K 1.2% (62), with nine in ten within about 6 and 4%, but one soft polar mode was 30% too low."}, "notes": ["The force constants are from frozen waves at 8 distinct wavevectors, on a superlattice that is at least 12 Å across.", "The LO–TO splitting is from Born charges and ε∞ found by perturbation theory with r²SCAN.", "The optical frequencies at Γ are without the shift of the longitudinal modes.", "The sums over the modes are given whether or not the crystal survives to each temperature, and leave out anharmonicity and thermal expansion.", "An instability between the calculated wavevectors could be missed, as could a weak one to a uniform strain.", "The Debye temperature is that of a Debye spectrum with the same mean frequency, and can lie far from the usual one, which rests on the sound waves.", "The dispersion's lines are in the reciprocal axes of the conventional cell, and run from Γ up to the wave that doubles the primitive cell. A point with * is interpolated, which is least sure for the lowest branches, and can make a real mode imaginary. At ζ = 0 the longitudinal modes have their shift for that direction.", "Wavevectors q are in the reciprocal axes of the conventional cell.", "The values leave out spin–orbit coupling.", "The remaining notes are on the crystal's structure and ground state.", "The gap of a halide in r²SCAN is typically 25 to 35% too narrow, by our tests."], "structure": {"cell": {"a": 6.247, "b": 6.484, "c": 6.937, "beta": 105.78}, "sites": [["Y", "2e", 0.0824, 0.25, 0.4239], ["Sb", "2e", 0.698, 0.25, 0.8095], ["F", "2e", 0.459, 0.25, 0.9197], ["F", "2e", 0.4968, 0.25, 0.5494], ["F", "2e", 0.887, 0.25, 0.0783], ["F", "2e", 0.9689, 0.25, 0.733], ["F", "4f", 0.1949, 0.5294, 0.5999], ["F", "4f", 0.2749, 0.0414, 0.2087]], "relaxed_in": "r²SCAN", "starting_structure": "a guess, made by putting other elements into another crystal's structure, and relaxing or resizing it with learned potentials"}, "values": {"has_imaginary_modes": false, "highest_frequency_cm-1": 722, "optical_frequencies_at_gamma_cm-1": [66, 84, 84, 90, 91, 93, 103, 110, 115, 133, 137, 142, 159, 167, 173, 173, 179, 186, 191, 207, 218, 218, 229, 232, 236, 250, 257, 269, 272, 274, 279, 292, 298, 300, 314, 316, 326, 328, 336, 345, 352, 370, 426, 430, 432, 536, 557, 563, 592, 611, 614, 616, 623, 634, 643, 694, 697], "highest_longitudinal_frequency_at_gamma_cm-1": 722, "frequencies_at_zone_boundary_cm-1": {"q = (0, 0, 1/2)": [36, 47, 58, 64, 69, 87, 90, 91, 99, 108, 126, 129, 137, 140, 142, 145, 153, 168, 170, 183, 194, 195, 198, 207, 219, 224, 241, 253, 256, 258, 270, 276, 282, 287, 298, 301, 302, 315, 325, 326, 328, 332, 346, 349, 383, 425, 429, 438, 550, 553, 570, 572, 612, 612, 634, 638, 641, 656, 698, 702], "q = (1/2, 0, 1/2)": [38, 41, 55, 67, 73, 81, 87, 93, 97, 109, 111, 126, 128, 135, 143, 147, 167, 170, 172, 175, 190, 192, 196, 204, 227, 228, 238, 238, 250, 256, 268, 270, 271, 280, 312, 316, 318, 322, 323, 329, 330, 332, 344, 345, 388, 422, 432, 440, 534, 554, 583, 592, 611, 613, 617, 628, 638, 639, 702, 712], "q = (1/2, 0, 0)": [46, 51, 69, 69, 76, 77, 92, 92, 95, 101, 122, 122, 125, 134, 142, 159, 160, 171, 173, 174, 184, 188, 200, 218, 223, 226, 228, 246, 253, 254, 263, 270, 276, 285, 300, 313, 317, 319, 320, 323, 331, 335, 344, 349, 401, 422, 431, 435, 546, 551, 559, 560, 612, 612, 624, 637, 649, 649, 705, 713], "q = (0, 1/2, 0)": [53, 53, 65, 65, 85, 85, 94, 94, 108, 108, 110, 110, 123, 123, 150, 150, 160, 160, 180, 180, 190, 190, 218, 218, 225, 225, 232, 232, 264, 264, 268, 268, 276, 276, 303, 303, 310, 310, 325, 325, 338, 338, 347, 347, 424, 424, 436, 436, 544, 544, 557, 557, 619, 619, 635, 635, 658, 658, 695, 695], "q = (1/2, 1/2, 1/2)": [54, 54, 70, 70, 85, 85, 91, 91, 105, 105, 114, 114, 119, 119, 150, 150, 172, 172, 187, 187, 192, 192, 209, 209, 217, 217, 231, 231, 259, 259, 264, 264, 277, 277, 300, 300, 317, 317, 328, 328, 337, 337, 353, 353, 413, 413, 429, 429, 535, 535, 565, 565, 620, 620, 635, 635, 648, 648, 704, 704], "q = (1/2, 1/2, 0)": [58, 58, 70, 70, 86, 86, 96, 96, 104, 104, 112, 112, 130, 130, 150, 150, 162, 162, 177, 177, 191, 191, 211, 211, 223, 223, 231, 231, 260, 260, 265, 265, 278, 278, 304, 304, 308, 308, 328, 328, 339, 339, 355, 355, 419, 419, 428, 428, 537, 537, 552, 552, 611, 611, 634, 634, 661, 661, 707, 707], "q = (0, 1/2, 1/2)": [60, 60, 74, 74, 85, 85, 96, 96, 108, 108, 115, 115, 127, 127, 148, 148, 154, 154, 187, 187, 196, 196, 208, 208, 224, 224, 231, 231, 260, 260, 272, 272, 285, 285, 293, 293, 318, 318, 323, 323, 341, 341, 347, 347, 415, 415, 428, 428, 536, 536, 569, 569, 609, 609, 634, 634, 665, 665, 698, 698]}, "dispersion_cm-1": {"(ζ, 0, 0)": {"ζ = 0": [0, 0, 0, 66, 84, 84, 91, 93, 95, 103, 110, 115, 133, 139, 142, 159, 167, 173, 174, 179, 189, 191, 207, 218, 218, 229, 232, 238, 250, 257, 272, 274, 279, 291, 298, 300, 313, 316, 321, 326, 328, 336, 345, 352, 401, 426, 430, 432, 536, 557, 563, 592, 611, 614, 623, 625, 643, 651, 697, 715], "ζ = 1/4*": [31, 32, 49, 68, 75, 85, 91, 92, 99, 99, 116, 119, 132, 138, 143, 153, 162, 172, 176, 179, 185, 188, 203, 221, 223, 225, 228, 240, 251, 257, 267, 271, 277, 288, 301, 310, 311, 318, 319, 325, 329, 335, 344, 350, 401, 424, 429, 434, 539, 554, 560, 577, 611, 613, 625, 633, 644, 651, 701, 715], "ζ = 1/2": [46, 51, 69, 69, 76, 77, 92, 92, 95, 101, 122, 122, 125, 134, 142, 159, 160, 171, 173, 174, 184, 188, 200, 218, 223, 226, 228, 246, 253, 254, 263, 270, 276, 285, 300, 313, 317, 319, 320, 323, 331, 335, 344, 349, 401, 422, 431, 435, 546, 551, 559, 560, 612, 612, 624, 637, 649, 649, 705, 713]}, "(0, ζ, 0)": {"ζ = 0": [0, 0, 0, 66, 84, 84, 90, 91, 95, 110, 115, 117, 133, 137, 142, 159, 167, 173, 173, 179, 186, 191, 215, 218, 218, 229, 232, 236, 254, 269, 270, 272, 274, 279, 292, 299, 300, 314, 316, 328, 336, 337, 352, 370, 422, 426, 430, 432, 536, 557, 563, 592, 614, 616, 623, 634, 643, 661, 694, 697], "ζ = 1/4*": [27, 31, 57, 73, 78, 82, 89, 96, 101, 107, 111, 117, 130, 134, 140, 156, 165, 170, 177, 181, 185, 188, 213, 220, 221, 229, 232, 235, 258, 266, 268, 272, 273, 277, 296, 301, 311, 312, 318, 330, 332, 335, 350, 362, 423, 425, 432, 434, 537, 556, 560, 566, 617, 622, 634, 639, 639, 663, 695, 696], "ζ = 1/2": [53, 53, 65, 65, 85, 85, 94, 94, 108, 108, 110, 110, 123, 123, 150, 150, 160, 160, 180, 180, 190, 190, 218, 218, 225, 225, 232, 232, 264, 264, 268, 268, 276, 276, 303, 303, 310, 310, 325, 325, 338, 338, 347, 347, 424, 424, 436, 436, 544, 544, 557, 557, 619, 619, 635, 635, 658, 658, 695, 695]}, "(0, 0, ζ)": {"ζ = 0": [0, 0, 0, 66, 84, 84, 91, 92, 93, 103, 110, 115, 133, 137, 142, 159, 167, 173, 173, 179, 191, 198, 207, 218, 218, 232, 236, 250, 257, 259, 272, 274, 279, 286, 298, 300, 303, 316, 317, 326, 328, 336, 345, 352, 381, 426, 430, 441, 536, 561, 563, 592, 611, 614, 623, 634, 643, 660, 697, 703], "ζ = 1/4*": [25, 28, 52, 60, 76, 79, 86, 92, 104, 105, 119, 121, 138, 138, 142, 153, 158, 170, 171, 182, 193, 194, 207, 209, 219, 227, 240, 253, 255, 258, 270, 277, 277, 290, 297, 300, 303, 315, 321, 326, 329, 334, 345, 350, 382, 426, 429, 439, 540, 561, 565, 580, 611, 613, 632, 634, 642, 658, 697, 703], "ζ = 1/2": [36, 47, 58, 64, 69, 87, 90, 91, 99, 108, 126, 129, 137, 140, 142, 145, 153, 168, 170, 183, 194, 195, 198, 207, 219, 224, 241, 253, 256, 258, 270, 276, 282, 287, 298, 301, 302, 315, 325, 326, 328, 332, 346, 349, 383, 425, 429, 438, 550, 553, 570, 572, 612, 612, 634, 638, 641, 656, 698, 702]}}, "density_of_states": {"bin_width_cm-1": 40, "percent_of_modes": [1, 7, 11, 8, 10, 9, 9, 8, 9, 2, 6, 0, 0, 4, 3, 7, 3, 3]}, "mean_frequency_cm-1": 299, "mean_frequency_by_element_cm-1": {"Y": 183, "Sb": 250, "F": 320}, "debye_temperature_of_the_mean_frequency_K": 574, "widest_gap_cm-1": 89, "branch_groups": [{"branches": 48, "range_cm-1": [0, 443], "kinetic_energy_percent": {"F": 78, "Y": 12}}, {"branches": 4, "range_cm-1": [532, 592], "kinetic_energy_percent": {"F": 99}}, {"branches": 6, "range_cm-1": [608, 675], "kinetic_energy_percent": {"F": 86, "Sb": 14}}, {"branches": 2, "range_cm-1": [694, 722], "kinetic_energy_percent": {"F": 81, "Sb": 19}}], "zero_point_energy_meV_per_atom": 55.6, "vibrational_free_energy_meV_per_atom": {"50 K": 55, "100 K": 53, "200 K": 41, "298 K": 20, "600 K": -82, "1000 K": -273}, "vibrational_entropy_J_per_K_mol_atoms": {"50 K": 2.2, "100 K": 7.1, "200 K": 16.5, "298 K": 24.0, "600 K": 39.6, "1000 K": 51.9}, "isochoric_heat_capacity_J_per_K_mol_atoms": {"50 K": 4.3, "100 K": 10.1, "200 K": 17.1, "298 K": 20.4, "600 K": 23.6, "1000 K": 24.4}, "isochoric_specific_heat_at_298_K_J_per_g_K": 0.562, "mean_on_site_force_constant_N_per_m": {"Y": 235, "Sb": 804, "F": 153}, "rms_displacement_along_one_axis_at_298_K_Å": {"Y": 0.089, "Sb": 0.089, "F": 0.127}, "rms_displacement_along_one_axis_at_0_K_Å": {"Y": 0.038, "Sb": 0.035, "F": 0.066}, "rms_displacement_by_axis_at_298_K_Å": {"Y": {"a": 0.094, "b": 0.08, "c": 0.09}, "Sb": {"a": 0.091, "b": 0.089, "c": 0.086}, "F": {"a": 0.124, "b": 0.132, "c": 0.124}}}, "ground_state": {"method": "r²SCAN", "program": "dft", "energy_above_hull_meV_per_atom": 0, "magnetic_order": "none"}, "notes_on_the_results": {"notes": ["The zone's boundary is listed only where a wave doubles the cell. The softest mode there has 51% of its kinetic energy on F, 34% on Sb and 15% on Y, and moves the atoms mostly along b. F moves furthest."]}, "run_times": {"this_property": ["r²SCAN single point, 37 runs (20 atoms, 48 k-points): 18 to 26 s each on 4 vCPUs (AMD EPYC), summing to 14 min.", "r²SCAN single point, 114 runs (40 atoms, 24 k-points): 11 to 25 s each on 16 vCPUs, summing to 31 min.", "r²SCAN DFPT permittivity and Born charges with their ground state (20 atoms, 36 k-points, further k-points of its own for the field's response): 21 s on 16 vCPUs (AMD EPYC).", "phonopy, phonon spectrum and thermal properties from given force constants (20 atoms): 5 s on 4 vCPUs (AMD EPYC).", "phonopy, phonon density of states from given force constants (20 atoms): 3 s on 4 vCPUs (AMD EPYC).", "phonopy, phonon dispersion from given force constants (20 atoms): 3 s on 4 vCPUs (AMD EPYC).", "Together these used 9.4 vCPU-hours."]}}